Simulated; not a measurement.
{"formula": "AuSiAs", "space_group": "C2", "property": "infrared spectrum", "method": {"name": "r²SCAN, from the harmonic vibrations at Γ and the Born charges", "program": "dft", "known_error": "In our tests of r²SCAN on 200 measured infrared and Raman lines of 41 crystals, half of the frequencies were within 1.6% and nine in ten within 7%, soft ones worst, but no intensity was compared with a measurement."}, "notes": ["By symmetry, the optical modes are 8A + 7B, seen in both Raman and infrared spectra.", "Only a few kinds of bond are examined in naming a mode's motion, so it may also stretch others.", "The lines are at their harmonic, transverse frequencies. Stability away from Γ wasn't calculated. Intensities are areas, averaged over directions and for a mole of the formula as it's written. A relative one has the largest as 100. Brackets give the direction of the field that is absorbed. Only the main shares of the kinetic energy are given.", "The values leave out spin–orbit coupling."], "caution": "The crystal's structure or ground state is in some doubt; see the notes after the results.", "structure": {"cell": {"a": 7.409, "b": 6.152, "c": 6.238, "beta": 119.1}, "sites": [["Au", "4c", 0.2497, 0, 0.2624], ["Si", "4c", 0.1812, 0.8664, 0.5776], ["As", "4c", 0.1881, 0.618, 0.0882]], "relaxed_in": "r²SCAN", "starting_structure": "a guess, made by putting other elements into another crystal's structure, and relaxing or resizing it with learned potentials"}, "values": {"infrared_active_lines": 15, "strongest_line_cm-1": 367, "its_intensity_km_per_mol": 114, "total_intensity_km_per_mol": 330, "highest_polar_longitudinal_frequency_cm-1": 434, "lines": [{"frequency_cm-1": 74, "symmetry": "A (∥ b)", "relative_intensity": 7, "raman_active": true, "kinetic_energy": "Au 97%"}, {"frequency_cm-1": 104, "symmetry": "B (⊥ b)", "relative_intensity": 5, "raman_active": true, "kinetic_energy": "Au 72%, As 25%"}, {"frequency_cm-1": 116, "symmetry": "A (∥ b)", "relative_intensity": 2, "raman_active": true, "kinetic_energy": "Au 88%"}, {"frequency_cm-1": 124, "symmetry": "B (⊥ b)", "relative_intensity": 9, "raman_active": true, "kinetic_energy": "As 56%, Au 38%"}, {"frequency_cm-1": 171, "symmetry": "B (⊥ b)", "relative_intensity": 16, "raman_active": true, "kinetic_energy": "Si 43%, As 40%, Au 16%"}, {"frequency_cm-1": 193, "symmetry": "A (∥ b)", "relative_intensity": 9, "raman_active": true, "kinetic_energy": "As 61%, Au 32%"}, {"frequency_cm-1": 218, "symmetry": "A (∥ b)", "relative_intensity": 17, "raman_active": true, "kinetic_energy": "As 88%"}, {"frequency_cm-1": 220, "symmetry": "B (⊥ b)", "relative_intensity": 18, "raman_active": true, "kinetic_energy": "Si 51%, As 26%, Au 23%"}, {"frequency_cm-1": 233, "symmetry": "B (⊥ b)", "relative_intensity": 10, "raman_active": true, "kinetic_energy": "As 83%"}, {"frequency_cm-1": 248, "symmetry": "A (∥ b)", "relative_intensity": 0, "raman_active": true, "kinetic_energy": "As 98%"}, {"frequency_cm-1": 345, "symmetry": "A (∥ b)", "relative_intensity": 56, "raman_active": true, "kinetic_energy": "Si 87%"}, {"frequency_cm-1": 367, "symmetry": "B (⊥ b)", "relative_intensity": 100, "raman_active": true, "kinetic_energy": "Si 82%, As 17%", "motion": "stretches Si–As"}, {"frequency_cm-1": 380, "symmetry": "A (∥ b)", "relative_intensity": 24, "raman_active": true, "kinetic_energy": "Si 89%", "motion": "stretches Si–As"}, {"frequency_cm-1": 395, "symmetry": "B (⊥ b)", "relative_intensity": 14, "raman_active": true, "kinetic_energy": "Si 94%"}, {"frequency_cm-1": 434, "symmetry": "A (∥ b)", "relative_intensity": 3, "raman_active": true, "kinetic_energy": "Si 100%", "motion": "stretches Si–Si"}]}, "ground_state": {"method": "r²SCAN", "program": "dft", "energy_above_hull_meV_per_atom": 46, "magnetic_order": "none"}, "notes_on_the_results": {"notes": ["The Born charges, as means over directions and each element's atoms, are −1.17 for Au, 1.43 for Si and −0.26 for As. A line's dipole needn't follow from the mean Born charges, since their principal values run from −1.73 to −0.66 for Au, from 0.62 to 2.47 for Si and from −1.43 to 0.57 for As.", "The remaining notes are on the crystal's structure and ground state.", "The crystal lies 46 meV per atom above another structure of this formula, one from our own calculations in space group Cc.", "At its size, the gap in r²SCAN is typically 20 to 40% too narrow, by our tests, and can be under half the real one."]}, "run_times": {"this_property": ["r²SCAN DFPT Γ-point phonons, permittivity and Born charges with their ground state (6 atoms, 175 k-points, further k-points of its own for the field's response): 63 s on 16 vCPUs (AMD EPYC)."]}}